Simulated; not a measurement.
{"series": "Wet etching by water, helped by NH₄⁺, with 3 further water molecules: Si(NH₂)₃ bound to SiH₃ through a bridge", "what_changes": "the bridge", "about": "These values are gathered from the members' own records, and the series may have further members that aren't given here. A pair of members is compared in the methods that have both. The methods disagree on it if two put it in opposite orders, each by more than any stated margin, and it's otherwise too close to tell if one is within that margin. Signs are counted likewise. A percentage is null where the mean size is within the margin. Agreement between methods doesn't show that they're right.", "quantities": [{"quantity": "the free-energy barrier at 25 °C, in kJ/mol, as the largest rise from the separate reactants, their complex or an intermediate", "methods_and_checks": ["Each cluster is a free molecule, whose name gives the bond that breaks after a dash, or as atoms 1 and 2 of its SMILES, and one step's rate isn't a film's etch rate. The functionals' values are def2-TZVPD single points by PySCF 2.15.1, in SMD water unless another continuum is named, on B3LYP-D4's structures, which a learned potential proposed, and with B3LYP-D4's vibrations. Any CCSD(T) is Psi4 1.11's DLPNO, with MP2's correction to the basis limit and ωB97M-V's solvation. The separate reactants are the cluster alone, and the etchant with its waters, each at 1 mol/L but for water, which is pure. Every method's barrier is along the path whose top is the lowest found by ωB97M-V, though it may start from a minimum beside that path, and every method's highest free energy is on that same path, which needn't be the lowest by the other methods. These calculations missed their check against measurements. ωB97M-V's barriers are 13 kJ/mol (17%) off on average for molecules in water, and order 49 of 53 clearly different pairs rightly, but its differences are about as far off as the measured ones are large. Against films' etch rates it's 27 kJ/mol (30%) off for Si, Ge and their compounds, and 44 (54%) too low for metals' oxides. It orders only 24 of 35 clear pairs of films rightly, and wrongly makes nitride faster than silica in dilute HF, and Ge slower than Si in H₂O₂.", "Water's own path also runs in such a bath, so a barrier above water's doesn't mean that this etchant slows the step."]}, {"quantity": "the path's highest free energy above the separate reactants at 25 °C, in kJ/mol", "methods_and_checks": ["Each cluster is a free molecule, whose name gives the bond that breaks after a dash, or as atoms 1 and 2 of its SMILES, and one step's rate isn't a film's etch rate. The functionals' values are def2-TZVPD single points by PySCF 2.15.1, in SMD water unless another continuum is named, on B3LYP-D4's structures, which a learned potential proposed, and with B3LYP-D4's vibrations. Any CCSD(T) is Psi4 1.11's DLPNO, with MP2's correction to the basis limit and ωB97M-V's solvation. The separate reactants are the cluster alone, and the etchant with its waters, each at 1 mol/L but for water, which is pure. Every method's barrier is along the path whose top is the lowest found by ωB97M-V, though it may start from a minimum beside that path, and every method's highest free energy is on that same path, which needn't be the lowest by the other methods. These calculations missed their check against measurements. ωB97M-V's barriers are 13 kJ/mol (17%) off on average for molecules in water, and order 49 of 53 clearly different pairs rightly, but its differences are about as far off as the measured ones are large. Against films' etch rates it's 27 kJ/mol (30%) off for Si, Ge and their compounds, and 44 (54%) too low for metals' oxides. It orders only 24 of 35 clear pairs of films rightly, and wrongly makes nitride faster than silica in dilute HF, and Ge slower than Si in H₂O₂.", "Water's own path also runs in such a bath, so a barrier above water's doesn't mean that this etchant slows the step."], "members": [{"member": "Si(NH₂)₃–NHSiH₃", "ωB97M-V": 50.4, "PBE0-D3(BJ)": 45.6, "r²SCAN-D4": 39.8, "LC-ωPBE-D3(BJ)": 51.2, "ωB97M-V in C-PCM": 54.9}, {"member": "Si(NH₂)₃–N(SiH₃)₂", "ωB97M-V": 53.1, "PBE0-D3(BJ)": 45.7, "r²SCAN-D4": 41.6, "LC-ωPBE-D3(BJ)": 51.2, "ωB97M-V in C-PCM": 62.3}], "agreement": {"margin": 4.0, "all methods": {"on_each_member's_sign": {"agree": 2, "disagree": 0}, "on_each_pair's_order": {"agree": 0, "disagree": 0, "too_close_to_tell": 1}}, "PBE0-D3(BJ) against ωB97M-V": {"on_each_member's_sign": {"agree": 2, "disagree": 0}, "on_each_pair's_order": {"agree": 0, "disagree": 0, "too_close_to_tell": 1}, "mean_difference": -6.1, "mean_absolute_difference_as_percent_of_the_mean_size": 11.8, "mean_absolute_difference_in_changes_between_members_as_percent_of_their_mean_size": null}, "r²SCAN-D4 against ωB97M-V": {"on_each_member's_sign": {"agree": 2, "disagree": 0}, "on_each_pair's_order": {"agree": 0, "disagree": 0, "too_close_to_tell": 1}, "mean_difference": -11.1, "mean_absolute_difference_as_percent_of_the_mean_size": 21.4, "mean_absolute_difference_in_changes_between_members_as_percent_of_their_mean_size": null}, "LC-ωPBE-D3(BJ) against ωB97M-V": {"on_each_member's_sign": {"agree": 2, "disagree": 0}, "on_each_pair's_order": {"agree": 0, "disagree": 0, "too_close_to_tell": 1}, "mean_difference": -0.55, "mean_absolute_difference_as_percent_of_the_mean_size": 2.6, "mean_absolute_difference_in_changes_between_members_as_percent_of_their_mean_size": null}, "ωB97M-V in C-PCM against ωB97M-V": {"on_each_member's_sign": {"agree": 2, "disagree": 0}, "on_each_pair's_order": {"agree": 0, "disagree": 0, "too_close_to_tell": 1}, "mean_difference": 6.85, "mean_absolute_difference_as_percent_of_the_mean_size": 13.2, "mean_absolute_difference_in_changes_between_members_as_percent_of_their_mean_size": null}}}]}